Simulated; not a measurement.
{"formula": "SrY6OsBr12", "space_group": "R-3", "property": "Bader charges", "method": {"name": "r²SCAN+rVV10, with Bader's analysis of the density", "program": "our DFT code", "known_error": "In our tests on over 100 crystals, our DFT code's and VASP's mean charges of an element differed by 0.01 e in the median, and by about 0.3 e at most, in perchlorates, where our DFT code's match a calculation with all the electrons."}, "notes": ["A Bader charge is not an oxidation state: in a salt it's usually smaller, and in an alloy it also counts how the atoms share the space.", "Our own script averages the atoms' charges, and gives any maximum of the density on a bond between two like atoms of a non-metal or metalloid to those atoms.", "Electrons between the atoms, as in an electride, count as an atom's unless the density has a maximum there.", "The values leave out spin–orbit coupling.", "The remaining notes are on the crystal's structure and ground state.", "Without a U, r²SCAN+rVV10 can turn an insulating oxide or halide with moments into a metal.", "r²SCAN+rVV10 can give a metal moments that are too large, or that the real one lacks, and can choose the wrong order."], "structure": {"cell": {"a": 14.527, "c": 10.46}, "sites": [["Sr", "3a", 0, 0, 0], ["Y", "18f", 0.0439, 0.1685, 0.3552], ["Os", "3b", 0, 0, 0.5], ["Br", "18f", 0.0166, 0.5836, 0.1599], ["Br", "18f", 0.0488, 0.1819, 0.8199]], "relaxed_in": "r²SCAN+rVV10", "starting_structure": "a guess, made by putting other elements into a known structure and scaling its cell"}, "values": {"mean_charges_e": {"Sr": 1.58, "Y": 1.79, "Os": -3.06, "Br": -0.77}, "mean_basin_volumes_Å3": {"Sr": 19.2, "Y": 16.2, "Os": 37.8, "Br": 39.6}}, "ground_state": {"method": "r²SCAN+rVV10", "program": "our DFT code", "energy_above_hull_meV_per_atom": 1, "magnetic_order": "ferromagnetic", "kind_of_order_is_decided_in_this_method": false}, "notes_on_the_results": {"notes": ["The remaining notes are on the crystal's structure and ground state.", "The ground state's Fermi level lies about 0.3 eV below a gap of about 0.5 eV, with 2 holes between them for every 20 atoms.", "Spin–orbit coupling takes the ground state's density of states at the Fermi level from 0.22 to 0.14 per eV per atom."]}, "run_times": {"this_property": ["Our DFT code, r²SCAN+rVV10 single point with Bader charges (20 atoms, 162 k-points, spin-polarised): 96 s on 16 vCPUs (Intel Xeon)."]}}